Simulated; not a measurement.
{"formula": "Ti5Ga3S", "space_group": "P6_3/mcm", "property": "Bader charges", "method": {"name": "r²SCAN, with Bader's analysis of the density", "program": "our DFT code", "known_error": "In our tests on over 100 crystals, our DFT code's and VASP's mean charges of an element differed by 0.01 e in the median, and by about 0.3 e at most, in perchlorates, where our DFT code's match a calculation with all the electrons."}, "notes": ["Sites are numbered by element in the order of the structure's list, and are given only where an element's atoms differ by 0.05 e or more.", "A Bader charge is not an oxidation state: in a salt it's usually smaller, and in an alloy it also counts how the atoms share the space.", "Our own script averages the atoms' charges, and gives any maximum of the density on a bond between two like atoms of a non-metal or metalloid to those atoms.", "Electrons between the atoms, as in an electride, count as an atom's unless the density has a maximum there."], "caution": "The crystal's structure or ground state is in some doubt; see the notes after the results.", "structure": {"cell": {"a": 7.682, "c": 5.558}, "sites": [["Ti", "4d", "1/3", "2/3", 0], ["Ti", "6g", 0.2536, 0, 0.25], ["Ga", "6g", 0.5994, 0, 0.25], ["S", "2b", 0, 0, 0]], "relaxed_in": "r²SCAN", "starting_structure": "a guess, made by putting other elements into another crystal's structure, and relaxing or resizing it with learned potentials"}, "values": {"mean_charges_e": {"Ti": 1.19, "Ga": -1.51, "S": -1.45}, "charges_of_unlike_sites_e": {"Ti1": 1.09, "Ti2": 1.27}, "mean_basin_volumes_Å3": {"Ti": 11.6, "Ga": 22.3, "S": 17.5}}, "ground_state": {"method": "r²SCAN", "program": "our DFT code", "energy_above_hull_meV_per_atom": 8, "magnetic_order": "antiferromagnetic"}, "notes_on_the_results": {"notes": ["The remaining notes are on the crystal's structure and ground state.", "DFT often gives a metal weak moments that the real one lacks, so this one's may not be real."]}, "run_times": {"this_property": ["Our DFT code, r²SCAN single point with Bader charges (36 atoms, 216 k-points, spin-polarised): 3.8 min on 16 vCPUs (AMD EPYC)."]}}